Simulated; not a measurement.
{"material": "Fm-3m Co₂MnSn(111) on P6₃mc CdSe(10-10)", "family": "metals on semiconductors and insulators", "design": {"substrate": "CdSe", "film": "Co2MnSn", "fit": 1}, "method": "One abrupt interface between two stoichiometric slabs in vacuum, at 0 K, with the film strained to the substrate. Indices are on the axes of each space group's standard setting. Each crystal was relaxed beforehand in r²SCAN+rVV10 in VASP. The learned potential PET-MAD ranked its faces and endings, and with D3 chose the arrangement, and but for magnetic metals and some other magnets set the film's thinning and inner displacements and each slab's far face, which DFT holds as they are. r²SCAN+rVV10 in our DFT code (PAW, 480 eV, dipole correction) relaxed up to 6 Å on each side of the interface, and the same atoms of each slab alone, for up to three pairs of endings. The values are those of the pair with the highest work of separation less the cost of its two cuts, which is the potential's less what the bare slabs gain in DFT. Band edges are those of the unstrained bulk crystals in HSE06, plus any spin–orbit shift from r²SCAN in VASP, lined up by the atoms' potentials in each slab's middle, and followed to the interface along any field there.", "check_against_measurements": {"summary": "The barriers were compared with published measurements on 249 pairs, whatever face was measured and with a pair's two barriers related by its measured gap, and were 0.45 eV off for electrons and 0.53 for holes (root mean square), with the largest misses on wide gaps. Their differences between two substrates under one metal beat predicting none, though for electrons only narrowly without the gaps of over 5 eV, but those between two metals on one substrate didn't: they were 0.44 eV off against 0.38, though 70% of those measured at 0.2 eV or more had the right sign. The works were compared with those of 62 pairs, mostly from liquid drops on ceramics or glass and then raised by 28% (the median by which the solid metals' calculated surface energies exceed their liquids' measured surface tensions), and were 0.76 J/m² too high on average, most of all on nitrides, SiC and diamond, and their differences were worse than predicting none (1.04 against 0.54 J/m²). The dipole is unchecked. Where two metals' barriers were calculated to differ by 0.65 eV or more, the measured difference was typically a third of that, so a ranking of metals is the calculation's, and may not hold in real contacts. The 25 electron barriers that were calculated at 0.6 eV or less, with 1.5 eV or more for holes, were 0.5 eV too low on average. About a fifth of the library was added after this comparison: most of its magnets, ordered alloys and semimetals, every crystal of over 24 atoms, and those with Pr, Nd or a noble gas. Eleven electron barriers with those metals, seven of them Cr's, were then 0.77 eV off, or 0.43 without Cr on BN, which was 2.2 eV too low. Three more were stopped unfinished.", "properties": {"electron barrier": {"bar": "missed, with an error in a change of substrate of 0.63 eV, against a bar of 0.40 and 1.31 for predicting no change", "least_change_taken_as_resolved": "0.65 eV"}, "hole barrier": {"bar": "missed, with an error in a change of substrate of 0.80 eV, against a bar of 0.40 and 1.71 for predicting no change", "least_change_taken_as_resolved": "0.8 eV"}}, "failed": {"a barrier's change between two metals on one substrate": "an error of 0.44 eV, against a bar of 0.40 and 0.38 for predicting no change", "work of separation": "an error in a change of 1.04 J/m², against a bar of 0.45 and 0.54 for predicting no change"}}, "known_limit": "Against measurements of liquid metals on crystals with a gap, this method's works of separation did worse than predicting no change. They are those of ideal, clean faces, and can be many times the measured ones, above all on diamond, SiC and nitrides.", "warnings": ["r²SCAN often makes a magnetic metal's moments too large, as it may Co₂MnSn's.", "Nothing tests how far the two crystals would react in time, or whether this interface could be grown. Other faces, endings or oxygen contents can give very different values."], "caution": "Some of these results are doubtful; see the notes after them.", "substrate": {"formula": "CdSe", "space_group": "P6_3mc", "lattice_lengths_A": [4.328, 4.328, 7.049], "face": "(10-10)", "cells_in_the_ending": 1, "outer_planes_before_relaxing": "CdSe, CdSe at 1.2 Å", "on_the_relaxed_bare_face": "each element's outermost atom lies at a depth of 0.0 Å for Se and 0.8 Å for Cd", "hse06_gap_eV": 1.46, "r2scan_rvv10_gap_without_spin_orbit_coupling_eV": 1.08, "spin_orbit_coupling_included": true, "bare_ionisation_energy_eV": 6.23, "bare_electron_affinity_eV": 4.77}, "film": {"formula": "Co2MnSn", "space_group": "Fm-3m", "lattice_lengths_A": [5.935, 5.935, 5.935], "face": "(111)", "cells_in_the_ending": 1, "outer_planes_before_relaxing": "Co, Mn at 0.9 Å, Co at 1.7 Å, Sn at 2.6 Å", "on_the_relaxed_bare_face": "each element's outermost atom lies at a depth of 0.0 Å for Co, 0.8 Å for Mn and 2.5 Å for Sn", "note": "The lattice lengths are the unstrained crystal's, and the bare levels the strained film's.", "bare_work_function_eV": 4.11}, "fit": "2 cells of Co₂MnSn(111) on 1 of CdSe(10-10), with [10-1] along [1-210], in 30.5 Å² and 56 atoms; the film is strained by +3.1% and −3.0% in the plane and −0.1% along its normal", "values": {"electron_barrier_eV": 0.31, "hole_barrier_eV": 1.15, "work_of_separation_J_per_m2": 2.14, "shortest_distance_across_A": 2.29, "interface_dipole_eV": -0.97}, "standard_errors": {}, "definitions": {"electron_barrier_eV": "The substrate's conduction edge less the Fermi level.", "hole_barrier_eV": "The Fermi level less the substrate's valence edge.", "work_of_separation_J_per_m2": "The energy to part the interface into two relaxed slabs, with the film still strained.", "shortest_distance_across_A": "The shortest distance between an atom of the substrate and one of the film.", "interface_dipole_eV": "How far joining raises the film's levels against the substrate's, from where a common vacuum level puts them."}, "search": ["the learned potential PET-MAD, with D3's dispersion, relaxed 32 placings of 2 pairs of endings, and has a work of separation of 2.40 J/m² for this one", "CdSe ends, before relaxing and in one cell of its face, in CdSe, CdSe at 1.2 Å", "Co₂MnSn ends, before relaxing and in one cell of its face, in Co, Mn at 0.9 Å, Co at 1.7 Å, Sn at 2.6 Å", "the potential has no spin, and was given Ni in place of Co and Cr in place of Mn", "in the search, magnetic Co₂MnSn kept its bulk's structure throughout"], "other_endings": [], "bonding": "shortest distance across 2.29 Å (Co–Se, the film's atom first); contacts within 1.17 times their covalent radii and 0.7 Å of both atoms' shortest: Co–Se 9.8 per nm² at 2.29–2.68 Å, Mn–Se 3.3 per nm² at 2.45 Å, Co–Cd 16.4 per nm² at 2.59–2.79 Å, Mn–Cd 13.1 per nm² at 2.96–3.03 Å", "magnetism": ["bulk Co₂MnSn is ferromagnetic, with 1.0 µB on Co and 3.4 µB on Mn and 5.2 µB for each formula unit, which came lowest from 10 collinear starts in VASP's r²SCAN before it was relaxed, by 96 meV for each magnetic atom; longer and non-collinear orders weren't tried, and the real crystal's may differ", "in our DFT code's spheres, which differ from VASP's, its magnetic atoms nearest the interface have 1.2 to 1.7 µB on Co, against 2.0 µB on Co at the bare face; inside the slab they have 3.4 µB on Mn and 1.0 µB on Co", "with spins started as in the bulk, the joined cell has 43.5 µB, and its parts 45.9"], "moments_of_the_structures_atoms_bohr_magnetons": [0.0, 0.0, 0.0, 0.0, 0.0, 0.0, 0.0, 0.0, 0.0, 0.0, 0.0, 0.0, 0.0, 0.0, 0.0, 0.0, 0.0, 0.0, -0.0, 0.0, -0.02, -0.0, -0.03, -0.03, -0.07, 1.21, 3.42, 1.14, -0.05, 1.07, 3.37, 1.01, -0.05, 1.12, 3.32, 1.12, -0.05, 1.23, 3.2, 1.73, -0.08, 1.21, 3.43, 1.13, -0.05, 1.1, 3.37, 1.01, -0.05, 1.1, 3.38, 1.2, -0.05, 1.47, 3.54, 1.22], "structure": {"cell_A": [[4.328, 0.0, 0.0], [0.0, 7.049, 0.0], [0.0, 0.0, 48.0]], "symbols": "Cd Se Cd Se Cd Se Cd Se Cd Se Cd Se Cd Se Cd Se Cd Se Cd Se Cd Se Cd Se Sn Co Mn Co Sn Co Mn Co Sn Co Mn Co Sn Co Mn Co Sn Co Mn Co Sn Co Mn Co Sn Co Mn Co Sn Co Mn Co", "substrate_atoms": 24, "positions_from_the_learned_potential_A": [[2.17, 6.54, 7.93], [2.16, 4.15, 7.1], [0.0, 3.52, 8.45], [0.0, 0.8, 8.56], [0.0, 7.0, 11.08], [4.33, 4.35, 11.0], [2.16, 3.52, 12.28], [2.16, 0.87, 12.28], [2.16, 7.05, 14.78], [2.16, 4.39, 14.78], [0.0, 3.52, 16.03], [0.0, 0.87, 16.03], [4.33, 7.05, 18.52], [4.33, 4.39, 18.52], [2.16, 3.52, 19.77], [2.16, 0.87, 19.77], [2.16, 7.05, 22.27], [2.16, 4.39, 22.27], [0.0, 3.37, 23.34], [0.0, 0.8, 23.6], [0.0, 0.41, 26.27], [4.33, 4.69, 25.68], [2.16, 5.17, 27.12], [2.17, 2.18, 26.67], [4.33, 3.97, 40.9], [2.16, 5.15, 40.05], [2.16, 2.8, 39.19], [4.33, 3.97, 38.33], [2.16, 5.15, 37.48], [2.16, 2.8, 36.62], [4.33, 3.97, 35.77], [2.16, 5.15, 34.91], [2.16, 2.8, 34.05], [4.33, 3.97, 33.2], [2.16, 5.15, 32.34], [2.16, 2.8, 31.48], [4.33, 3.97, 30.63], [2.16, 5.15, 29.77], [2.16, 2.8, 28.92], [4.33, 3.97, 28.06], [2.16, 0.45, 40.9], [4.33, 1.62, 40.05], [4.33, 6.32, 39.19], [2.16, 0.45, 38.33], [4.33, 1.62, 37.48], [4.33, 6.32, 36.62], [2.16, 0.45, 35.77], [4.33, 1.62, 34.91], [4.33, 6.32, 34.05], [2.16, 0.45, 33.2], [4.33, 1.62, 32.34], [4.33, 6.32, 31.48], [2.16, 0.45, 30.63], [4.33, 1.62, 29.77], [4.33, 6.32, 28.92], [2.16, 0.45, 28.06]], "relaxed_positions_A": [[2.17, 6.54, 7.93], [2.16, 4.15, 7.1], [0.0, 3.52, 8.45], [0.0, 0.8, 8.56], [0.0, 7.0, 11.08], [4.33, 4.35, 11.0], [2.16, 3.52, 12.28], [2.16, 0.87, 12.28], [2.16, 7.05, 14.78], [2.16, 4.39, 14.78], [0.0, 3.52, 16.03], [0.0, 0.87, 16.03], [4.33, 7.05, 18.52], [4.33, 4.39, 18.52], [2.16, 3.52, 19.77], [2.16, 0.87, 19.77], [2.16, 7.05, 22.27], [2.16, 4.39, 22.27], [0.0, 3.37, 23.36], [0.01, 0.79, 23.6], [0.02, 0.33, 26.3], [4.19, 4.67, 25.7], [2.01, 5.07, 27.2], [2.26, 2.08, 26.7], [4.19, 3.91, 40.95], [2.03, 5.08, 40.09], [2.03, 2.74, 39.24], [4.19, 3.91, 38.38], [2.03, 5.08, 37.52], [2.03, 2.74, 36.67], [4.19, 3.91, 35.81], [2.03, 5.08, 34.95], [2.03, 2.74, 34.1], [4.19, 3.88, 33.21], [2.02, 5.05, 32.38], [2.02, 2.72, 31.54], [4.18, 3.81, 30.62], [2.02, 5.01, 29.8], [2.03, 2.68, 29.07], [4.16, 3.5, 27.96], [2.03, 0.39, 40.95], [4.19, 1.56, 40.09], [4.19, 6.26, 39.24], [2.03, 0.39, 38.38], [4.19, 1.56, 37.52], [4.19, 6.26, 36.67], [2.03, 0.39, 35.81], [4.19, 1.56, 34.95], [4.19, 6.26, 34.1], [2.03, 0.35, 33.24], [4.19, 1.52, 32.37], [4.19, 6.21, 31.52], [2.03, 0.33, 30.72], [4.2, 1.42, 29.65], [4.18, 6.11, 28.97], [1.96, 0.39, 28.23]], "largest_force_eV_per_A": 0.038}, "notes_on_the_results": {"warnings": ["The joined cell has rearranged, moving an atom of Cd in CdSe by 1.6 Å, and another search could end elsewhere."]}, "run_times": ["structure search with the learned potential PET-MAD and D3 (56 atoms): 84 s on 16 vCPUs (Intel Xeon).", "r²SCAN+rVV10 potentials and edges of a bulk crystal in our DFT code (4 atoms): 6 s on 16 vCPUs (AMD EPYC).", "HSE06 band edges of a bulk crystal in our DFT code (4 atoms): 26 s on 16 vCPUs (Intel Xeon).", "r²SCAN+rVV10 relaxation of a slab in our DFT code, 3 runs (24 to 56 atoms): 22 to 1,943 s each on 16 vCPUs (Intel Xeon).", "r²SCAN+rVV10 single point of a slab in our DFT code (56 atoms): 349 s on 60 vCPUs (Intel Xeon).", "r²SCAN+rVV10 single point of a slab in our DFT code, 2 runs (24 to 32 atoms): 95 to 289 s each on 16 vCPUs (Intel Xeon)."]}